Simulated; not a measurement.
{"property": "local vibrational modes of a defect", "host": "SiGe, ordered as zinc blende (the real alloy is random)", "formula": "SiGe", "defect": "N on a site of Si", "symbol": "N_Si", "charge": "0", "space_group_of_the_host": "F-43m", "series": ["Local modes of an atom on a site of Si in SiGe, ordered as zinc blende (the real alloy is random)", "Local modes of N_Si in SiGe, ordered as zinc blende (the real alloy is random), by charge", "Local modes of N_Si(0) across hosts"], "method": "Every value is calculated by DFT, and not measured, in the plane-wave PAW program VASP 6.6.1, and is in the meta-GGA r²SCAN unless it's under another method's name. The cell has 64 sites, on the lattice of r²SCAN in our DFT code, with a shifted 2×2×2 k-mesh, a cutoff of 500 eV and the PAW files Ge_d, N_GW_new and Si. Each run began with a rough one in PBEsol. The form and spin that it starts from were the lowest at this charge in HSE06, in a search of many sites, shapes and spins in our DFT code, in which this charge is stable for some Fermi levels. That leaves out states whose carrier spreads into the host's bands. Such a search misses a lower form in about 4% of cases. r²SCAN relaxed that start, and moved the light atom (N#1) by ±0.02 Å along three axes. The other force constants began as the perfect supercell's in r²SCAN, with guessed springs for new bonds. Those that a local mode needs were then calculated, by further moves along it, until at least 95% of it lay along calculated moves. That analysis is by our own code. To compare methods, the GGAs PBEsol and RPBE were each set to relax the defect in that cell, and to move one light atom there along its stiffest axis. All keep that one lattice. Each method's own would change its values. There is no dispersion term, spin–orbit coupling, temperature or zero-point expansion of the lattice.", "lab_check": "For modes of heavier atoms, r²SCAN passed a check against 45 measured lines in semiconductors, with none in an oxide. It found no mode for one. Its harmonic values of the rest were 2.0% off on average and 9% at worst, and its changes between defects in one host were 8% off, with the right sign in 269 of the 270 that were over 3%. HSE06 was about 2% off, and PBEsol and RPBE 3 to 4% too low. Over both H and heavier atoms, 45 isotope shifts were 4.6% off. Most of the measured lines were read in abstracts, reviews and tables, and no mode in a gap of the host's bands was among them.", "known_error": "No larger cell was tried in this host. In silicon, a cell of this size with this k-mesh mostly gave wavenumbers up to 3% lower than one of 216 sites, and another structure for H beside Pt or Ag. Harder PAW files at 950 eV changed 115 defects' modes by 0.5% on average and 7% at most. Moving every atom changed three defects' by at most 0.2%. A mode near a band's edge can count as local in one cell and not in another, and one can be missed if it's weakly localised, above all in a gap, or if it lies mostly on a displaced neighbour. Under 1,000 cm⁻¹ HSE06's values, which come from its forces, are now and then rough. ", "definitions": "A local mode here lies outside the perfect crystal's phonon bands (over 1% above their top, or in a gap and 2.5% clear of them), and has at least 30% of its kinetic energy on the light atoms and their neighbours. The defect's other atoms may have modes of their own, which are given apart, and only where they were calculated and lie over 2% above the bands. The point group is that of the atoms within about 3 Å of the defect, to 0.05 Å. Modes that it makes degenerate are given as one, at their mean, since the cell's shape and its k-points can split them, and can lower the point group too. Wavenumbers are harmonic unless they're called anharmonic, and are for each element's commonest isotope. Whether a mode shows in infrared absorption or Raman scattering isn't calculated. A light atom's force constants and own wavenumbers are with every other atom held, along its three principal axes, and aren't lines of a spectrum. Its quartiles are those of the wavenumbers among which its kinetic energy along that axis is shared once all atoms move. Inside the host's bands these are rough, since they rest mostly on the perfect crystal's force constants, and are no sharp lines. A small v is a vacancy.", "notes": ["The perfect host's force constants were calculated with the PAW file Ge_d_GW in place of Ge_d.", "A light atom's bond is 1.5% off that of the search, whose cell had 216 sites, so this cell may be too small for it.", "In a cell of 64 sites with one k-point the highest compared wavenumber moved by +10%, so the methods aren't compared there, and HSE06 wasn't run.", "Its values may then still depend on the cell's size and the k-points."], "structure_in_r²SCAN": {"shape": "One N lies on a 4-fold site of Si, with 4 Ge at 2.14 to 2.15 Å.", "point_group": "Td", "atoms_Å": {"N#1": "0.000 0.000 0.000", "Ge#2": "1.238 -1.238 1.238", "Ge#3": "1.238 1.239 -1.239", "Ge#4": "-1.239 1.239 1.238", "Ge#5": "-1.239 -1.238 -1.239"}, "largest_force_left_eV/Å": 0.004}, "electrons_in_r²SCAN": {"net_spin_μB": 1, "moments_in_the_atoms'_spheres_μB": {"N#1": 0.07, "Ge#2": 0.05, "Ge#3": 0.05, "Ge#4": 0.05, "Ge#5": 0.05}, "least_gap_within_one_spin_at_the_k_point_eV": 0.77, "energies_of_other_net_spins_above_it_unrelaxed_eV": {"3 μB": 1.44}}, "top_of_the_host's_phonon_bands_in_r²SCAN": "416 cm⁻¹, from the force constants of a perfect cell of 216 sites.", "local_modes": "In r²SCAN none was found about N#1, whose motion is shared among the host's own modes, or only weakly localised.", "light_atoms_in_r²SCAN": [{"atom": "N#1", "neighbours_Å": {"Ge#2": 2.145, "Ge#4": 2.145, "Ge#3": 2.145, "Ge#5": 2.145}, "principal_axes": [{"axis": "0.70 -0.66 0.27", "force_constant_eV/Å²": 6.53, "own_wavenumber_cm⁻¹": 356, "quartiles_cm⁻¹": [340, 350, 390]}, {"axis": "-0.54 -0.25 0.80", "force_constant_eV/Å²": 6.53, "own_wavenumber_cm⁻¹": 356, "quartiles_cm⁻¹": [340, 350, 390]}, {"axis": "-0.46 -0.71 -0.53", "force_constant_eV/Å²": 6.52, "own_wavenumber_cm⁻¹": 356, "quartiles_cm⁻¹": [340, 350, 390]}]}], "own_wavenumber_of_N#1_along_its_stiffest_axis": {"by_method_cm⁻¹": {"r²SCAN": 356, "PBEsol": 361, "RPBE": 360}, "methods'_range_as_%_of_their_mean": 1.4}, "bonds_by_method_Å": {"mean from N#1 to Ge#2, Ge#4, Ge#3 and Ge#5": {"r²SCAN": 2.145, "PBEsol": 2.129, "RPBE": 2.145}}, "host_crystal": {"primitive_cell_Å": ["2.7734 -2.7734 0.0000", "-2.7734 0.0000 -2.7734", "2.7734 2.7734 0.0000"], "supercell_matrices": {"64 sites": [[2, 4, 2], [2, 0, 2], [2, 0, -2]]}}, "run_times": ["r²SCAN relaxation, force constants and local modes, in VASP, in the small cell, on a 2×2×2 k-mesh (64 atoms): 5,329 s on 32 vCPUs (AMD EPYC).", "r²SCAN relaxation and displacements, in VASP, in the small cell (64 atoms): 808 s on 16 vCPUs (Intel Xeon).", "PBEsol relaxation and displacements, in VASP, in the small cell, on a 2×2×2 k-mesh (64 atoms): 819 s on 32 vCPUs (AMD EPYC).", "RPBE relaxation and displacements, in VASP, in the small cell, on a 2×2×2 k-mesh (64 atoms): 830 s on 32 vCPUs (AMD EPYC).", "r²SCAN single point at another spin, in VASP, in the small cell, on a 2×2×2 k-mesh (64 atoms): 222 s on 32 vCPUs (AMD EPYC)."]}